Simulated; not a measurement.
{"series": "Adsorption of the methylaluminium chlorides on fluorinated wurtzite ZnO(10-10), with 11.9 F per nm², beyond DFT", "what_changes": "the number of Cl", "about": "These values are gathered from the members' own records, and the series may have further members that aren't given here. A pair of members is compared in the methods that have both. The methods disagree on it if two put it in opposite orders, each by more than any stated margin, and it's otherwise too close to tell if one is within that margin. Signs are counted likewise. A percentage is null where the mean size is within the margin. Agreement between methods doesn't show that they're right.", "quantities": [{"quantity": "adsorption energy, in eV", "methods_and_checks": ["Plane-wave PAW DFT, with one adsorbate in a periodic slab's cell. A learned potential proposed the poses, r²SCAN+rVV10 relaxed the best, and the other functionals took its lowest structure, which they relaxed again on metals and left as it was elsewhere, so another form may be lower in them. Each value is for the lowest structure found in which the adsorbate stays whole, counted from the clean slab and the free adsorbate, and is negative for binding. A member that reacted in every start, or in effect in its lowest structure, is missing. Reactions weren't searched for and no barrier was calculated, so a member with no remark on a lower product may be only metastable too. Members can also differ in their cell, as each one's coverage shows, and unlike surfaces in their slab's thickness and in how fully they're ended. The methods beyond DFT are single points on r²SCAN+rVV10's structures. The RPA takes the whole slab and PBEsol's orbitals, and rSE adds renormalised single excitations. A CCSD(T)-corrected value is RPA+rSE's on the slab, or failing that r²SCAN+rVV10's, plus CCSD(T)'s difference from it on a capped cluster."], "members": [{"member": "AlMe3", "note": "0.7 per nm²; Al bonded to the surface's F at 1.78 Å, with 1 Zn–O bond of the slab opened; counted from a metastable form of the clean slab; counted from the monomer, though its vapour can be largely dimers; in r²SCAN+rVV10 its class is unchecked against measurements; in RPA+rSE its class is unchecked against measurements", "RPA+rSE": -1.33, "RPA": -1.28, "r²SCAN+rVV10": -1.64, "rev-vdW-DF2": -1.49, "RPBE-D3": -1.45, "HSE06-D3": -1.6, "ωB97M-V": -1.55}, {"member": "AlMe2Cl", "note": "0.7 per nm²; Al bonded to the surface's F at 1.77 Å, with 1 Zn–F bond of the slab opened; counted from a metastable form of the clean slab; counted from the monomer, though its vapour can be largely dimers; the search also met a lower product of a reaction, at -2.41 eV in r²SCAN+rVV10; in r²SCAN+rVV10 its class is unchecked against measurements; in RPA+rSE its class is unchecked against measurements", "RPA+rSE": -1.87, "RPA": -1.65, "r²SCAN+rVV10": -2.05, "rev-vdW-DF2": -1.69, "RPBE-D3": -1.57, "HSE06-D3": -1.95, "ωB97M-V": -1.99}, {"member": "AlCl3", "note": "0.7 per nm²; Al bonded to the surface's O at 1.74 Å, with 2 Zn–F and 1 Zn–O bonds of the slab opened; counted from a metastable form of the clean slab; counted from the monomer, though its vapour can be largely dimers; the search also met a lower product of a reaction, at -3.04 eV in r²SCAN+rVV10; in r²SCAN+rVV10 its class is unchecked against measurements; in RPA+rSE its class is unchecked against measurements", "RPA+rSE": -2.22, "RPA": -1.76, "r²SCAN+rVV10": -2.4, "rev-vdW-DF2": -1.62, "RPBE-D3": -1.13, "HSE06-D3": -2.15, "ωB97M-V": -2.3}], "agreement": {"margin": 0.05, "all methods": {"on_each_member's_sign": {"agree": 3, "disagree": 0}, "on_each_pair's_order": {"agree": 1, "disagree": 2}}, "RPA against RPA+rSE": {"on_each_member's_sign": {"agree": 3, "disagree": 0}, "on_each_pair's_order": {"agree": 3, "disagree": 0}, "mean_difference": 0.243, "mean_absolute_difference_as_percent_of_the_mean_size": 13.5, "mean_absolute_difference_in_changes_between_members_as_percent_of_their_mean_size": 46.1}, "r²SCAN+rVV10 against RPA+rSE": {"on_each_member's_sign": {"agree": 3, "disagree": 0}, "on_each_pair's_order": {"agree": 3, "disagree": 0}, "mean_difference": -0.223, "mean_absolute_difference_as_percent_of_the_mean_size": 12.4, "mean_absolute_difference_in_changes_between_members_as_percent_of_their_mean_size": 14.6}, "rev-vdW-DF2 against RPA+rSE": {"on_each_member's_sign": {"agree": 3, "disagree": 0}, "on_each_pair's_order": {"agree": 2, "disagree": 1}, "mean_difference": 0.207, "mean_absolute_difference_as_percent_of_the_mean_size": 17.3, "mean_absolute_difference_in_changes_between_members_as_percent_of_their_mean_size": 85.4}, "RPBE-D3 against RPA+rSE": {"on_each_member's_sign": {"agree": 3, "disagree": 0}, "on_each_pair's_order": {"agree": 1, "disagree": 2}, "mean_difference": 0.423, "mean_absolute_difference_as_percent_of_the_mean_size": 27.9, "mean_absolute_difference_in_changes_between_members_as_percent_of_their_mean_size": 136.0}, "HSE06-D3 against RPA+rSE": {"on_each_member's_sign": {"agree": 3, "disagree": 0}, "on_each_pair's_order": {"agree": 3, "disagree": 0}, "mean_difference": -0.0933, "mean_absolute_difference_as_percent_of_the_mean_size": 7.7, "mean_absolute_difference_in_changes_between_members_as_percent_of_their_mean_size": 38.2}, "ωB97M-V against RPA+rSE": {"on_each_member's_sign": {"agree": 3, "disagree": 0}, "on_each_pair's_order": {"agree": 3, "disagree": 0}, "mean_difference": -0.14, "mean_absolute_difference_as_percent_of_the_mean_size": 7.7, "mean_absolute_difference_in_changes_between_members_as_percent_of_their_mean_size": 15.7}}}]}